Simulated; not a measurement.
{"formula": "Ni5CuIn2", "space_group": "Pbam", "property": "orbital make-up of the electronic states", "method": {"name": "r²SCAN, with Löwdin's projections of the states", "program": "our DFT code", "known_error": "In our tests on 61 crystals, our DFT code and VASP agreed within 0.05 eV on a centre and 1 point on a share nine times in ten, but another choice of orbitals often changes a share by 10 to 60% of itself, and typically moves a centre by 0.1 eV, or by 0.3 for an early metal's d and 0.7 for a metal's p."}, "notes": ["Our DFT code projects the states on free atoms' orbitals, made orthogonal by Löwdin's method, and our own script averages over energy, so counts and shares are approximate.", "A shell's centre is the mean energy of the middle 80% of its filled states, over all its element's atoms, and its marks are the means around their 10% and 90% points. Its count includes its share of the bonds, so a formally empty shell has one too.", "Energies are from the Fermi level, and states are counted down to −12 eV, or −17 for In 5s and In 5p. A shell may have gaps between its marks, so its centre is a mean and needn't be a level. Weight in a distant band can pull a mark far out, and the centre too.", "Densities of states are of both spins, and are converged to about 5%, except beside narrow peaks and in dips. Those at the Fermi level are averaged over about 0.1 eV, so beside a steep edge they take in its tail.", "The rest of the states lies in shells that aren't named, such as most elements' outer s, or in no orbital, as between the atoms. Most metals' empty p shells aren't projected on, so their neighbours' counts and shares take in part of that weight.", "These states are calculated without spin–orbit coupling, which would split In 5p."], "caution": "The crystal's structure or ground state is in some doubt; see the notes after the results.", "values": {"filled_shells": {"Ni 3d": {"electrons_per_atom": 8.9, "centre_eV": -1.53, "lower_mark_eV": -3.1, "upper_mark_eV": -0.5}, "Cu 3d": {"electrons_per_atom": 9.7, "centre_eV": -3.01, "lower_mark_eV": -4.0, "upper_mark_eV": -1.5}, "In 5s": {"electrons_per_atom": 1.3, "centre_eV": -6.58, "lower_mark_eV": -9.1, "upper_mark_eV": -2.0}, "In 5p": {"electrons_per_atom": 2.5, "centre_eV": -4.0, "lower_mark_eV": -7.2, "upper_mark_eV": -1.6}}, "states_at_the_fermi_level_per_eV_per_atom": 0.63, "mean_states_per_eV_per_atom_in_ranges_from_the_fermi_level": {"−1.5 to 0 eV": 2.12, "−0.3 to 0 eV": 0.96, "0 to 0.3 eV": 0.47, "0 to 1.5 eV": 0.39}, "shares_at_the_fermi_level_percent": {"Ni 3d": 81, "In 5p": 5, "In 5s": 4, "Cu 3d": 2, "the rest": 7}, "states_at_the_fermi_level_per_eV_per_atom_of_its_element": {"Ni 3d": 0.81, "Cu 3d": 0.11, "In 5s": 0.11, "In 5p": 0.13}}, "structure": {"cell": {"a": 5.22, "b": 10.437, "c": 3.749}, "sites": [["Ni", "2a", 0, 0, 0], ["Ni", "4g", 0.0137, 0.2491, 0], ["Ni", "4h", 0.2406, 0.6237, 0.5], ["Cu", "2c", 0, 0.5, 0], ["In", "4h", 0.2382, 0.8725, 0.5]], "relaxed_in": "r²SCAN", "starting_structure": "a guess, made by putting other elements into a known structure and scaling its cell"}, "ground_state": {"method": "r²SCAN", "program": "our DFT code", "energy_above_hull_meV_per_atom": 72, "magnetic_order": "ferromagnetic", "kind_of_order_is_decided_in_this_method": false}, "notes_on_the_results": {"notes": ["Within 1.5 eV of the Fermi level the density of states, per eV and atom and averaged over about 0.1 eV, is highest (3.29) at −0.95 eV. It stays above half of that from −2.53 to −0.38 eV, which reaches beyond those 1.5 eV. Within 1.5 eV of the Fermi level it is lowest (0.27) at +0.40 eV.", "The remaining notes are on the crystal's structure and ground state.", "The magnetic order is undecided, since the lowest states are too close to rank with confidence. DFT often gives a metal weak moments that the real one lacks, so this one's may not be real."]}, "run_times": {"this_property": ["Our DFT code, r²SCAN single point with density of states (16 atoms, 280 k-points, 1,638-point k-mesh for the density of states, spin-polarised): 80 s on 16 vCPUs (AMD EPYC)."]}}